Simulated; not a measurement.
{"formula": "CuSc6Br10", "space_group": "P-1", "property": "Bader charges", "method": {"name": "r²SCAN+rVV10, with Bader's analysis of the density", "program": "our DFT code", "known_error": "In our tests on over 100 crystals, our DFT code's and VASP's mean charges of an element differed by 0.01 e in the median, and by about 0.3 e at most, in perchlorates, where our DFT code's match a calculation with all the electrons."}, "notes": ["Sites are numbered by element in the order of the structure's list, and are given only where an element's atoms differ by 0.05 e or more.", "A Bader charge is not an oxidation state: in a salt it's usually smaller, and in an alloy it also counts how the atoms share the space.", "Our own script averages the atoms' charges, and gives any maximum of the density on a bond between two like atoms of a non-metal or metalloid to those atoms.", "Electrons between the atoms, as in an electride, count as an atom's unless the density has a maximum there."], "values": {"mean_charges_e": {"Cu": -2.45, "Sc": 1.64, "Br": -0.74}, "charges_of_unlike_sites_e": {"Br1": -0.75, "Br2": -0.73, "Br3": -0.75, "Br4": -0.69, "Br5": -0.79}, "mean_basin_volumes_Å3": {"Cu": 28.2, "Sc": 11.6, "Br": 34.2}}, "structure": {"cell": {"a": 6.712, "b": 8.517, "c": 8.551, "alpha": 107.48, "beta": 97.03, "gamma": 104.79}, "sites": [["Cu", "1a", 0, 0, 0], ["Sc", "2i", 0.0308, 0.7006, 0.9093], ["Sc", "2i", 0.1197, 0.0406, 0.7458], ["Sc", "2i", 0.3684, 0.1343, 0.1752], ["Br", "2i", 0.0888, 0.3695, 0.819], ["Br", "2i", 0.2042, 0.7332, 0.6428], ["Br", "2i", 0.2668, 0.0895, 0.462], ["Br", "2i", 0.358, 0.4551, 0.273], ["Br", "2i", 0.4534, 0.8166, 0.0925]], "relaxed_in": "r²SCAN+rVV10", "starting_structure": "a guess, made by putting other elements into another crystal's structure, and relaxing or resizing it with learned potentials"}, "ground_state": {"method": "r²SCAN+rVV10", "program": "our DFT code", "energy_above_hull_meV_per_atom": 0, "magnetic_order": "none"}, "notes_on_the_results": {"notes": ["The remaining notes are on the crystal's structure and ground state.", "The ground state's Fermi level lies about 0.3 eV above a gap of about 0.4 eV, with 1 electron between them for every 17 atoms."]}, "run_times": {"this_property": ["Our DFT code, r²SCAN+rVV10 single point with Bader charges (17 atoms, 240 k-points): 45 s on 16 vCPUs (Intel Xeon)."]}}